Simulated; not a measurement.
{"series": "Selective deposition: Hf(NMe₂)₄ [tetrakis(dimethylamido)hafnium] on a layer of each inhibitor on bare NiAl(110)", "what_changes": "the inhibitor", "about": "These values are gathered from the members' own records, and the series may have further members that aren't given here. A pair of members is compared in the methods that have both. The methods disagree on it if two put it in opposite orders, each by more than any stated margin, and it's otherwise too close to tell if one is within that margin. Signs are counted likewise. A percentage is null where the mean size is within the margin. Agreement between methods doesn't show that they're right.", "quantities": [{"quantity": "the whole precursor's adsorption energy on the full layer, in eV", "methods_and_checks": ["Plane-wave PAW DFT on slabs in the DFT code. Learned potentials proposed the structures, r²SCAN+rVV10 converged them, and any other method is a single point on those. Energies have no zero-point terms. Each member has the fastest of its searched reactions, by transition-state theory at 250 °C and 10 Pa, so the sort can change along the series. A product can fall back until its by-product leaves, or until a further step uses it up, which is assumed to take a second. An H atom that splits off an arriving molecule on a metal is assumed not to return. The layer is one packing in a small periodic cell, on an ideal slab, and a missing molecule repeats in every cell. A real layer has a range of gaps, and boundaries and dirt, and can spread aside to make room. A co-reactant can also change it, as by hydrolysing a silane's remaining ligands. So these numbers don't say whether a real film grows. No barrier in a layer has been checked against a measurement. Forty cases on layers were searched again, from another seed and with twice the effort. In r²SCAN+rVV10, 76 bound states moved by 0.06 eV on average (5% of the binding), and three were lower by 0.2 to 0.9 eV. 126 reactions' tops moved by 0.15 eV (13% of their mean distance from the gas's level): 12 were lower by 0.2 to 1.3 eV, and 14 higher by 0.2 to 1.0. So the fastest rate at 250 °C moved over a hundredfold on 17 of 75 faces. Both searches share their potentials and their rules for sites, and can miss the same path. These are calculated steps on ideal slabs, and no forecast of whether or where a film grows, even where the methods agree. A rule that we built on such steps called 22 of 50 published cases of selective deposition rightly (44%), where always saying “no selectivity” gets 25."], "members": [{"member": "aniline", "r²SCAN+rVV10": -0.77, "rev-vdW-DF2": -0.68, "optB88-vdW": -1.01}]}, {"quantity": "the energy of the fastest reaction's top on the full layer, from the reactants, in eV"}, {"quantity": "the whole precursor's adsorption energy on the layer with one molecule missing, in eV", "methods_and_checks": ["Plane-wave PAW DFT on slabs in the DFT code. Learned potentials proposed the structures, r²SCAN+rVV10 converged them, and any other method is a single point on those. Energies have no zero-point terms. Each member has the fastest of its searched reactions, by transition-state theory at 250 °C and 10 Pa, so the sort can change along the series. A product can fall back until its by-product leaves, or until a further step uses it up, which is assumed to take a second. An H atom that splits off an arriving molecule on a metal is assumed not to return. The layer is one packing in a small periodic cell, on an ideal slab, and a missing molecule repeats in every cell. A real layer has a range of gaps, and boundaries and dirt, and can spread aside to make room. A co-reactant can also change it, as by hydrolysing a silane's remaining ligands. So these numbers don't say whether a real film grows. No barrier in a layer has been checked against a measurement. Forty cases on layers were searched again, from another seed and with twice the effort. In r²SCAN+rVV10, 76 bound states moved by 0.06 eV on average (5% of the binding), and three were lower by 0.2 to 0.9 eV. 126 reactions' tops moved by 0.15 eV (13% of their mean distance from the gas's level): 12 were lower by 0.2 to 1.3 eV, and 14 higher by 0.2 to 1.0. So the fastest rate at 250 °C moved over a hundredfold on 17 of 75 faces. Both searches share their potentials and their rules for sites, and can miss the same path. These are calculated steps on ideal slabs, and no forecast of whether or where a film grows, even where the methods agree. A rule that we built on such steps called 22 of 50 published cases of selective deposition rightly (44%), where always saying “no selectivity” gets 25."], "members": [{"member": "aniline", "r²SCAN+rVV10": -0.83, "rev-vdW-DF2": -0.72, "optB88-vdW": -1.09}]}, {"quantity": "the energy of the fastest reaction's top on the layer with one molecule missing, from the reactants, in eV"}]}